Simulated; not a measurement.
{"material": "R-3m PtCoO₂(0001) on Pnma Ba₃GeO(010)", "family": "metals on semiconductors and insulators", "design": {"substrate": "Ba3GeO", "film": "PtCoO2", "fit": 1}, "method": "One abrupt interface between two stoichiometric slabs in vacuum, at 0 K, with the film strained to the substrate. Indices are on the axes of each space group's standard setting. Each crystal was relaxed beforehand in r²SCAN+rVV10 in VASP. The learned potential PET-MAD ranked its faces and endings, and with D3 chose the arrangement, and but for magnetic metals and some other magnets set the film's thinning and inner displacements and each slab's far face, which DFT holds as they are. r²SCAN+rVV10 in our DFT code (PAW, 480 eV, dipole correction) relaxed up to 6 Å on each side of the interface, and the same atoms of each slab alone, for up to three pairs of endings. The values are those of the pair with the highest work of separation less the cost of its two cuts, which is the potential's less what the bare slabs gain in DFT. Band edges are those of the unstrained bulk crystals in HSE06, plus any spin–orbit shift from r²SCAN in VASP, lined up by the atoms' potentials in each slab's middle, and followed to the interface along any field there.", "check_against_measurements": {"summary": "The barriers were compared with published measurements on 249 pairs, whatever face was measured and with a pair's two barriers related by its measured gap, and were 0.45 eV off for electrons and 0.53 for holes (root mean square), with the largest misses on wide gaps. Their differences between two substrates under one metal beat predicting none, though for electrons only narrowly without the gaps of over 5 eV, but those between two metals on one substrate didn't: they were 0.44 eV off against 0.38, though 70% of those measured at 0.2 eV or more had the right sign. The works were compared with those of 62 pairs, mostly from liquid drops on ceramics or glass and then raised by 28% (the median by which the solid metals' calculated surface energies exceed their liquids' measured surface tensions), and were 0.76 J/m² too high on average, most of all on nitrides, SiC and diamond, and their differences were worse than predicting none (1.04 against 0.54 J/m²). The dipole is unchecked. Where two metals' barriers were calculated to differ by 0.65 eV or more, the measured difference was typically a third of that, so a ranking of metals is the calculation's, and may not hold in real contacts. The 25 electron barriers that were calculated at 0.6 eV or less, with 1.5 eV or more for holes, were 0.5 eV too low on average. About a fifth of the library was added after this comparison: most of its magnets, ordered alloys and semimetals, every crystal of over 24 atoms, and those with Pr, Nd or a noble gas. Eleven electron barriers with those metals, seven of them Cr's, were then 0.77 eV off, or 0.43 without Cr on BN, which was 2.2 eV too low. Three more were stopped unfinished.", "properties": {"electron barrier": {"bar": "missed, with an error in a change of substrate of 0.63 eV, against a bar of 0.40 and 1.31 for predicting no change", "least_change_taken_as_resolved": "0.65 eV"}, "hole barrier": {"bar": "missed, with an error in a change of substrate of 0.80 eV, against a bar of 0.40 and 1.71 for predicting no change", "least_change_taken_as_resolved": "0.8 eV"}}, "failed": {"a barrier's change between two metals on one substrate": "an error of 0.44 eV, against a bar of 0.40 and 0.38 for predicting no change", "work of separation": "an error in a change of 1.04 J/m², against a bar of 0.45 and 0.54 for predicting no change"}}, "known_limit": "Against measurements of liquid metals on crystals with a gap, this method's works of separation did worse than predicting no change. They are those of ideal, clean faces, and can be many times the measured ones, above all on diamond, SiC and nitrides.", "warnings": ["Nothing tests how far the two crystals would react in time, or whether this interface could be grown. Other faces, endings or oxygen contents can give very different values."], "caution": "Some of these results are doubtful; see the notes after them.", "substrate": {"formula": "Ba3GeO", "space_group": "Pnma", "lattice_lengths_A": [7.586, 10.701, 7.507], "face": "(010)", "cells_in_the_ending": 1, "outer_planes_before_relaxing": "O, Ba₂ at 0.4 Å, Ba₂Ge₂ at 2.7 Å (the cut goes through a plane of O₂, and leaves it partly filled, with O)", "on_the_relaxed_bare_face": "each element's outermost atom lies at a depth of 0.0 Å for O, 0.1 Å for Ba and 2.3 Å for Ge", "hse06_gap_eV": 0.58, "r2scan_rvv10_gap_without_spin_orbit_coupling_eV": 0.47, "spin_orbit_coupling_included": true, "bare_ionisation_energy_eV": 1.95, "bare_electron_affinity_eV": 1.37}, "film": {"formula": "PtCoO2", "space_group": "R-3m", "lattice_lengths_A": [2.815, 2.815, 17.819], "face": "(0001)", "cells_in_the_ending": 1, "outer_planes_before_relaxing": "Pt, O at 2.0 Å, Co at 3.0 Å", "on_the_relaxed_bare_face": "each element's outermost atom lies at a depth of 0.0 Å for Pt, 2.0 Å for O and 3.0 Å for Co", "note": "The lattice lengths are the unstrained crystal's, and the bare levels the strained film's.", "bare_work_function_eV": 5.33}, "fit": "17 cells of PtCoO₂(0001) on 2 of Ba₃GeO(010), with [41-50] along [001], in 113.9 Å² and 236 atoms; the film is strained by +1.4% and −3.8% in the plane and +0.7% along its normal", "values": {"electron_barrier_eV": 0.98, "hole_barrier_eV": -0.4, "work_of_separation_J_per_m2": 2.55, "shortest_distance_across_A": 2.08, "interface_dipole_eV": 2.98}, "standard_errors": {"electron_barrier_eV": 0.4, "hole_barrier_eV": 0.4, "interface_dipole_eV": 0.4}, "definitions": {"electron_barrier_eV": "The substrate's conduction edge less the Fermi level.", "hole_barrier_eV": "The Fermi level less the substrate's valence edge.", "work_of_separation_J_per_m2": "The energy to part the interface into two relaxed slabs, with the film still strained.", "shortest_distance_across_A": "The shortest distance between an atom of the substrate and one of the film.", "interface_dipole_eV": "How far joining raises the film's levels against the substrate's, from where a common vacuum level puts them.", "standard_errors": "Rough allowances for tied endings, a field in a slab, charge in r²SCAN's bands or a semimetal's gap on the k-mesh. They aren't statistical, and leave out the method's own error."}, "search": ["the learned potential PET-MAD, with D3's dispersion, relaxed 64 placings of 2 pairs of endings, and has a work of separation of 2.35 J/m² for this one", "Ba₃GeO ends, before relaxing and in one cell of its face, in O, Ba₂ at 0.4 Å, Ba₂Ge₂ at 2.7 Å (the cut goes through a plane of O₂, and leaves it partly filled, with O)", "PtCoO₂ ends, before relaxing and in one cell of its face, in Pt, O at 2.0 Å, Co at 3.0 Å"], "other_endings": [], "bonding": "shortest distance across 2.08 Å (Pt–O, the film's atom first); contacts within 1.17 times their covalent radii and 0.7 Å of both atoms' shortest: Pt–O 1.8 per nm² at 2.08 Å, Pt–Ba 17.6 per nm² at 2.71–3.40 Å", "structure": {"cell_A": [[7.507, 0.0, 0.0], [0.0, 15.172, 0.0], [0.0, 0.0, 51.2]], "symbols": "O Ba Ba Ba Ba Ge Ge Ba Ba O O Ba Ba Ba Ba Ge Ge Ba Ba O O Ba Ba Ba Ba Ge Ge Ba Ba O O Ba Ba Ba Ba Ge Ge Ba Ba O O Ba Ba Ba Ba Ge Ge Ba Ba O O Ba Ba Ba Ba Ge Ge Ba Ba O O Ba Ba Ba Ba Ge Ge Ba Ba O O Ba Ba Ba Ba Ge Ge Ba Ba O O Ba Ba Ba Ba Ge Ge Ba Ba O O Ba Ba Ba Ba Ge Ge Ba Ba O O Co O Pt O Co O Pt O Co O Pt O Co O Pt O Co O Pt O Co O Pt O Co O Pt O Co O Pt O Co O Pt O Co O Pt O Co O Pt O Co O Pt O Co O Pt O Co O Pt O Co O Pt O Co O Pt O Co O Pt O Co O Pt O Co O Pt O Co O Pt O Co O Pt O Co O Pt O Co O Pt O Co O Pt O Co O Pt O Co O Pt O Co O Pt O Co O Pt O Co O Pt O Co O Pt O Co O Pt O Co O Pt O Co O Pt O Co O Pt", "substrate_atoms": 100, "positions_from_the_learned_potential_A": [[4.15, 3.68, 6.52], [5.69, 5.38, 6.69], [5.2, 1.67, 6.58], [0.66, 0.15, 8.84], [2.91, 3.92, 8.66], [7.21, 3.42, 8.82], [3.86, 7.31, 8.92], [5.33, 1.65, 11.07], [5.84, 5.4, 11.05], [0.06, 15.16, 11.4], [3.68, 3.78, 11.5], [2.14, 5.96, 11.89], [1.61, 2.16, 11.89], [6.97, 7.48, 14.16], [4.3, 3.69, 14.16], [0.07, 4.03, 14.16], [3.68, 0.24, 14.16], [1.61, 2.16, 16.44], [2.14, 5.96, 16.44], [3.75, 3.79, 16.84], [0.0, 0.0, 16.84], [5.9, 5.42, 17.24], [5.36, 1.63, 17.24], [0.54, 0.11, 19.51], [3.21, 3.9, 19.51], [7.44, 3.56, 19.51], [3.82, 7.35, 19.51], [5.36, 1.63, 21.79], [5.9, 5.42, 21.79], [0.0, 0.0, 22.19], [3.75, 3.79, 22.19], [2.14, 5.96, 22.59], [1.61, 2.16, 22.59], [6.97, 7.48, 24.87], [4.3, 3.69, 24.87], [0.07, 4.03, 24.87], [3.68, 0.24, 24.87], [1.61, 2.16, 27.14], [2.14, 5.96, 27.14], [3.82, 3.96, 27.23], [7.42, 0.16, 27.24], [5.77, 5.75, 27.92], [5.46, 1.94, 27.9], [1.61, 1.86, 31.88], [1.66, 5.66, 31.9], [7.38, 3.79, 29.86], [3.68, 7.57, 29.86], [5.23, 2.05, 31.96], [5.2, 5.6, 32.04], [3.29, 3.71, 32.58], [4.15, 11.27, 6.52], [5.69, 12.97, 6.69], [5.2, 9.26, 6.58], [0.66, 7.73, 8.84], [2.91, 11.51, 8.66], [7.21, 11.01, 8.82], [3.86, 14.89, 8.92], [5.33, 9.23, 11.07], [5.84, 12.98, 11.05], [0.06, 7.57, 11.4], [3.68, 11.37, 11.5], [2.14, 13.54, 11.89], [1.61, 9.75, 11.89], [6.97, 15.07, 14.16], [4.3, 11.27, 14.16], [0.07, 11.61, 14.16], [3.68, 7.82, 14.16], [1.61, 9.75, 16.44], [2.14, 13.54, 16.44], [3.75, 11.38, 16.84], [0.0, 7.59, 16.84], [5.9, 13.01, 17.24], [5.36, 9.22, 17.24], [0.54, 7.69, 19.51], [3.21, 11.48, 19.51], [7.44, 11.14, 19.51], [3.82, 14.94, 19.51], [5.36, 9.22, 21.79], [5.9, 13.01, 21.79], [0.0, 7.59, 22.19], [3.75, 11.38, 22.19], [2.14, 13.54, 22.59], [1.61, 9.75, 22.59], [6.97, 15.07, 24.87], [4.3, 11.27, 24.87], [0.07, 11.61, 24.87], [3.68, 7.82, 24.87], [1.61, 9.75, 27.14], [2.14, 13.54, 27.14], [3.9, 11.56, 27.25], [7.41, 7.78, 27.24], [5.82, 13.31, 27.96], [5.49, 9.54, 27.98], [2.32, 9.63, 31.95], [2.28, 13.15, 31.88], [0.26, 11.4, 29.81], [3.66, 0.05, 29.78], [5.89, 9.57, 31.99], [5.92, 13.37, 31.95], [4.25, 11.51, 32.57], [4.64, 7.48, 44.68], [3.59, 6.29, 43.79], [2.54, 5.09, 42.78], [2.54, 5.09, 40.81], [2.56, 5.08, 38.81], [4.59, 7.47, 37.83], [3.53, 6.27, 36.88], [3.46, 6.36, 34.65], [2.43, 9.27, 44.68], [1.39, 8.07, 43.79], [0.33, 6.88, 42.78], [0.34, 6.88, 40.81], [0.34, 6.88, 38.83], [2.38, 9.25, 37.84], [1.32, 8.06, 36.91], [1.31, 8.06, 34.42], [7.29, 8.37, 44.68], [6.24, 7.18, 43.79], [5.18, 5.98, 42.78], [5.19, 5.98, 40.81], [5.19, 5.97, 38.82], [7.24, 8.35, 37.85], [6.19, 7.16, 36.91], [6.21, 7.17, 34.49], [2.87, 11.94, 44.68], [1.83, 10.75, 43.79], [0.77, 9.55, 42.78], [0.78, 9.55, 40.81], [0.79, 9.56, 38.82], [2.82, 11.93, 37.82], [1.77, 10.73, 36.9], [1.72, 10.77, 34.72], [0.22, 11.05, 44.68], [6.69, 9.86, 43.79], [5.63, 8.66, 42.78], [5.64, 8.66, 40.81], [5.63, 8.67, 38.82], [0.17, 11.04, 37.85], [6.63, 9.84, 36.91], [6.73, 9.81, 34.75], [5.08, 10.16, 44.68], [4.04, 8.96, 43.79], [2.98, 7.77, 42.78], [2.99, 7.77, 40.81], [2.99, 7.77, 38.82], [5.02, 10.15, 37.81], [3.98, 8.95, 36.88], [4.04, 8.9, 34.65], [3.32, 14.62, 44.68], [2.27, 13.43, 43.79], [1.21, 12.23, 42.78], [1.22, 12.23, 40.81], [1.24, 12.23, 38.82], [3.26, 14.61, 37.84], [2.21, 13.42, 36.91], [2.14, 13.49, 34.75], [0.67, 13.73, 44.68], [7.13, 12.53, 43.79], [6.07, 11.34, 42.78], [6.08, 11.34, 40.81], [6.08, 11.34, 38.81], [0.6, 13.72, 37.84], [7.07, 12.52, 36.89], [7.11, 12.52, 34.64], [5.52, 12.84, 44.68], [4.48, 11.64, 43.79], [3.42, 10.45, 42.78], [3.43, 10.44, 40.81], [3.44, 10.46, 38.8], [5.46, 12.81, 37.81], [4.41, 11.63, 36.75], [4.38, 11.61, 34.65], [3.76, 2.13, 44.68], [2.71, 0.93, 43.79], [1.65, 14.91, 42.78], [1.66, 14.91, 40.81], [1.67, 14.91, 38.82], [3.7, 2.12, 37.82], [2.65, 0.92, 36.88], [2.69, 0.91, 34.63], [1.11, 1.23, 44.68], [0.06, 0.04, 43.79], [6.51, 14.02, 42.78], [6.52, 14.01, 40.81], [6.51, 14.0, 38.82], [1.05, 1.22, 37.83], [7.51, 0.02, 36.91], [0.02, 0.03, 34.27], [5.97, 0.34, 44.68], [4.92, 14.32, 43.79], [3.86, 13.12, 42.78], [3.87, 13.12, 40.81], [3.88, 13.12, 38.81], [5.92, 0.32, 37.84], [4.86, 14.31, 36.89], [4.84, 14.33, 34.63], [4.2, 4.8, 44.68], [3.15, 3.61, 43.79], [2.09, 2.41, 42.78], [2.1, 2.41, 40.81], [2.12, 2.43, 38.8], [4.14, 4.79, 37.81], [3.09, 3.6, 36.75], [3.15, 3.63, 34.65], [1.55, 3.91, 44.68], [0.5, 2.72, 43.79], [6.95, 1.52, 42.78], [6.96, 1.52, 40.81], [6.97, 1.52, 38.82], [1.5, 3.89, 37.81], [0.44, 2.7, 36.89], [0.45, 2.71, 34.63], [6.41, 3.02, 44.68], [5.36, 1.82, 43.79], [4.3, 0.63, 42.78], [4.31, 0.63, 40.81], [4.31, 0.65, 38.82], [6.36, 3.01, 37.85], [5.31, 1.81, 36.91], [5.42, 1.74, 34.78], [1.99, 6.59, 44.68], [0.94, 5.39, 43.79], [7.39, 4.2, 42.78], [7.4, 4.2, 40.81], [7.43, 4.2, 38.82], [1.94, 6.58, 37.84], [0.88, 5.39, 36.9], [0.82, 5.43, 34.73], [6.85, 5.7, 44.68], [5.8, 4.5, 43.79], [4.74, 3.31, 42.78], [4.75, 3.31, 40.81], [4.75, 3.31, 38.81], [6.79, 5.69, 37.85], [5.74, 4.49, 36.9], [5.83, 4.45, 34.74]], "relaxed_positions_A": [[4.15, 3.68, 6.52], [5.69, 5.38, 6.69], [5.2, 1.67, 6.58], [0.66, 0.15, 8.84], [2.91, 3.92, 8.66], [7.21, 3.42, 8.82], [3.86, 7.31, 8.92], [5.33, 1.65, 11.07], [5.84, 5.4, 11.05], [0.06, 15.16, 11.4], [3.68, 3.78, 11.5], [2.14, 5.96, 11.89], [1.61, 2.16, 11.89], [6.97, 7.48, 14.16], [4.3, 3.69, 14.16], [0.07, 4.03, 14.16], [3.68, 0.24, 14.16], [1.61, 2.16, 16.44], [2.14, 5.96, 16.44], [3.75, 3.79, 16.84], [0.0, 0.0, 16.84], [5.9, 5.42, 17.24], [5.36, 1.63, 17.24], [0.54, 0.11, 19.51], [3.21, 3.9, 19.51], [7.44, 3.56, 19.51], [3.82, 7.35, 19.51], [5.36, 1.63, 21.79], [5.9, 5.42, 21.79], [0.0, 0.0, 22.19], [3.75, 3.79, 22.19], [2.14, 5.96, 22.59], [1.61, 2.16, 22.59], [6.97, 7.48, 24.87], [4.3, 3.69, 24.87], [0.07, 4.03, 24.87], [3.68, 0.24, 24.87], [1.61, 2.16, 27.14], [2.14, 5.96, 27.14], [3.84, 4.0, 27.23], [7.4, 0.17, 27.23], [5.77, 5.8, 27.91], [5.47, 1.98, 27.9], [1.48, 1.91, 31.93], [1.68, 5.77, 31.99], [7.38, 3.83, 29.87], [3.67, 7.62, 29.88], [5.02, 1.84, 32.08], [5.2, 5.48, 32.07], [3.24, 3.7, 32.57], [4.15, 11.27, 6.52], [5.69, 12.97, 6.69], [5.2, 9.26, 6.58], [0.66, 7.73, 8.84], [2.91, 11.51, 8.66], [7.21, 11.01, 8.82], [3.86, 14.89, 8.92], [5.33, 9.23, 11.07], [5.84, 12.98, 11.05], [0.06, 7.57, 11.4], [3.68, 11.37, 11.5], [2.14, 13.54, 11.89], [1.61, 9.75, 11.89], [6.97, 15.07, 14.16], [4.3, 11.27, 14.16], [0.07, 11.61, 14.16], [3.68, 7.82, 14.16], [1.61, 9.75, 16.44], [2.14, 13.54, 16.44], [3.75, 11.38, 16.84], [0.0, 7.59, 16.84], [5.9, 13.01, 17.24], [5.36, 9.22, 17.24], [0.54, 7.69, 19.51], [3.21, 11.48, 19.51], [7.44, 11.14, 19.51], [3.82, 14.94, 19.51], [5.36, 9.22, 21.79], [5.9, 13.01, 21.79], [0.0, 7.59, 22.19], [3.75, 11.38, 22.19], [2.14, 13.54, 22.59], [1.61, 9.75, 22.59], [6.97, 15.07, 24.87], [4.3, 11.27, 24.87], [0.07, 11.61, 24.87], [3.68, 7.82, 24.87], [1.61, 9.75, 27.14], [2.14, 13.54, 27.14], [3.92, 11.58, 27.25], [7.39, 7.8, 27.24], [5.82, 13.35, 27.97], [5.5, 9.59, 27.97], [2.34, 9.69, 32.06], [2.5, 13.24, 32.02], [0.33, 11.43, 29.84], [3.61, 0.09, 29.74], [5.91, 9.44, 32.03], [6.09, 13.29, 31.99], [4.34, 11.48, 32.56], [4.64, 7.49, 44.65], [3.6, 6.29, 43.76], [2.54, 5.1, 42.75], [2.55, 5.1, 40.78], [2.56, 5.09, 38.77], [4.6, 7.47, 37.78], [3.53, 6.27, 36.82], [3.52, 6.35, 34.65], [2.44, 9.27, 44.65], [1.39, 8.08, 43.76], [0.33, 6.88, 42.75], [0.34, 6.88, 40.78], [0.35, 6.88, 38.78], [2.38, 9.25, 37.79], [1.33, 8.06, 36.84], [1.28, 8.05, 34.48], [7.29, 8.38, 44.65], [6.25, 7.18, 43.76], [5.19, 5.99, 42.75], [5.2, 5.99, 40.78], [5.19, 5.98, 38.78], [7.24, 8.36, 37.79], [6.18, 7.17, 36.83], [6.24, 7.18, 34.48], [2.88, 11.95, 44.65], [1.83, 10.75, 43.76], [0.77, 9.56, 42.75], [0.78, 9.56, 40.78], [0.79, 9.56, 38.78], [2.83, 11.93, 37.78], [1.78, 10.73, 36.83], [1.75, 10.81, 34.7], [0.23, 11.06, 44.65], [6.69, 9.86, 43.76], [5.63, 8.67, 42.75], [5.64, 8.67, 40.78], [5.63, 8.67, 38.78], [0.18, 11.04, 37.79], [6.62, 9.83, 36.84], [6.73, 9.86, 34.7], [5.09, 10.16, 44.65], [4.04, 8.97, 43.76], [2.98, 7.77, 42.75], [2.99, 7.77, 40.78], [3.0, 7.77, 38.78], [5.03, 10.15, 37.77], [3.98, 8.96, 36.82], [4.0, 8.88, 34.65], [3.32, 14.63, 44.65], [2.27, 13.43, 43.76], [1.21, 12.24, 42.75], [1.22, 12.24, 40.78], [1.24, 12.23, 38.78], [3.27, 14.61, 37.79], [2.22, 13.42, 36.85], [2.1, 13.5, 34.76], [0.67, 13.73, 44.65], [7.13, 12.54, 43.76], [6.07, 11.34, 42.75], [6.08, 11.34, 40.78], [6.08, 11.34, 38.77], [0.61, 13.73, 37.8], [7.07, 12.54, 36.83], [7.09, 12.49, 34.64], [5.53, 12.84, 44.65], [4.48, 11.65, 43.76], [3.42, 10.45, 42.75], [3.43, 10.45, 40.78], [3.45, 10.46, 38.77], [5.47, 12.83, 37.77], [4.42, 11.63, 36.72], [4.4, 11.58, 34.64], [3.76, 2.13, 44.65], [2.71, 0.94, 43.76], [1.65, 14.91, 42.75], [1.66, 14.91, 40.78], [1.67, 14.92, 38.78], [3.7, 2.12, 37.77], [2.65, 0.92, 36.82], [2.67, 0.91, 34.57], [1.11, 1.24, 44.65], [0.06, 0.05, 43.76], [6.51, 14.02, 42.75], [6.52, 14.02, 40.78], [6.52, 14.01, 38.78], [1.05, 1.22, 37.79], [7.51, 0.03, 36.84], [-0.0, 0.04, 34.35], [5.97, 0.35, 44.65], [4.92, 14.32, 43.76], [3.86, 13.13, 42.75], [3.87, 13.13, 40.78], [3.89, 13.12, 38.77], [5.92, 0.32, 37.8], [4.87, 14.31, 36.82], [4.85, 14.32, 34.56], [4.2, 4.81, 44.65], [3.16, 3.62, 43.76], [2.1, 2.42, 42.75], [2.11, 2.42, 40.78], [2.12, 2.43, 38.76], [4.14, 4.79, 37.77], [3.09, 3.6, 36.72], [3.12, 3.64, 34.64], [1.55, 3.92, 44.65], [0.51, 2.72, 43.76], [6.95, 1.53, 42.75], [6.96, 1.53, 40.78], [6.97, 1.52, 38.78], [1.5, 3.9, 37.76], [0.45, 2.69, 36.83], [0.44, 2.75, 34.64], [6.41, 3.02, 44.65], [5.36, 1.83, 43.76], [4.3, 0.64, 42.75], [4.31, 0.63, 40.78], [4.31, 0.64, 38.78], [6.36, 3.01, 37.8], [5.3, 1.81, 36.86], [5.4, 1.78, 34.77], [1.99, 6.59, 44.65], [0.95, 5.4, 43.76], [7.4, 4.2, 42.75], [7.4, 4.2, 40.78], [7.42, 4.2, 38.77], [1.94, 6.59, 37.79], [0.89, 5.4, 36.84], [0.79, 5.37, 34.69], [6.85, 5.7, 44.65], [5.81, 4.51, 43.76], [4.75, 3.31, 42.75], [4.76, 3.31, 40.78], [4.75, 3.31, 38.77], [6.79, 5.7, 37.79], [5.74, 4.5, 36.84], [5.77, 4.45, 34.7]], "largest_force_eV_per_A": 0.035}, "notes_on_the_results": {"warnings": ["Ba₃GeO's bare levels, and so the dipole, are those of its partly filled plane, and may be far from a real surface's. So may the line-up, where the crystals hardly bond.", "The Fermi level has reached r²SCAN's own valence band, whose carriers hold it back, so the barriers are less sure. The edges are read just behind the relaxed atoms.", "A negative barrier's size isn't reliable, since the edges were corrected after the charge had settled, and the k-mesh misses the band's extremum. It means that there is little or no barrier, and that the other is about the gap.", "The joined cell has rearranged, moving an atom of Ba in Ba₃GeO by 3.3 Å, and another search could end elsewhere.", "The crystals have begun to react or mix, and the values include that. These atoms have lost at least half of their shortest bonds to their own crystal, and are bonded to the other: 2 Ba of Ba₃GeO (from O to Pt)."]}, "run_times": ["structure search with the learned potential PET-MAD and D3 (236 atoms): 1,065 s on 16 vCPUs (AMD EPYC).", "r²SCAN+rVV10 potentials and edges of a bulk crystal in our DFT code (20 atoms): 20 s on 16 vCPUs (Intel Xeon).", "HSE06 band edges of a bulk crystal in our DFT code (20 atoms): 7 s on 60 vCPUs (AMD EPYC).", "r²SCAN+rVV10 relaxation of a slab in our DFT code, 3 runs (100 to 236 atoms): 145 to 3,817 s each on 16 vCPUs (AMD EPYC, Intel Xeon).", "r²SCAN+rVV10 single point of a slab in our DFT code (236 atoms): 294 s on 60 vCPUs (AMD EPYC).", "r²SCAN+rVV10 single point of a slab in our DFT code (100 atoms): 673 s on 16 vCPUs (Intel Xeon).", "r²SCAN+rVV10 single point of a slab in our DFT code (136 atoms): 185 s on 16 vCPUs (Intel Xeon)."]}